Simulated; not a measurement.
{"property": "how strain changes a point defect's energies", "host": "zircon-type ZrSiO4", "formula": "ZrSiO4", "defect": "a vacancy of Si", "symbol": "v_Si", "method": "Plane-wave PAW DFT, in a supercell of 180 sites with one k-point away from Γ, Gaussian smearing of 0.01 eV and no symmetry, at 0 K and without vibrations, dispersion or spin–orbit coupling. Each charge starts from its own lowest site, structure and spin, which a search of many sites, rebonded shapes and random moves had found in r²SCAN and HSE06, without strain and with an older build. HSE06 relaxed the atoms to 0.005 eV/Å without strain, and to 0.01 at each strain of the series. DD-r²SCAN, r²SCAN and HSEsol each moved the atoms again, without strain. Each method has its own lattice and elastic constants, and its cutoff's middle is 510 eV in HSE06, 570 eV in DD-r²SCAN, 570 eV in r²SCAN and 570 eV in HSEsol. DD-r²SCAN is a dielectric-dependent global hybrid on r²SCAN, whose 25.7% of exact exchange is the inverse of r²SCAN's optical permittivity. Each relaxed cell was searched for lower electronic states, with an open shell's net spin held. A strained one starts from the unstrained structure and magnetic order, so another form may come lower under strain. Dipoles come from the stress less the perfect supercell's, averaged over the defect's own symmetry. Charged formation energies have Kumagai and Oba's correction, with r²SCAN's static permittivity and its slope in the strain. Their dipoles take the band edge's own slope, in place of the program's estimated offset.", "known_error": "Against measurements, and as a share of their mean size, HSE06 missed the volumes of 12 dopants in Si, Ge, GaAs and diamond by 20% on average, the pressure shifts of 16 levels in Si, Ge, GaAs and InP by 19%, and the traceless dipoles of 6 defects in Si and diamond by 26%, with every clear sign right. Most of those levels' shifts are largely the band's own. No other host was checked, and so no oxide or nitride.", "definitions": "Strain and stress are positive in tension. The conventional cell's a lies along x and its b in the plane of x and y, and tensors are listed as xx, yy, zz, yz, xz and xy. The elastic dipole is minus the formation energy's slope in the strain, with the atoms' chemical potentials fixed. The relaxation volume is that energy's slope in the pressure, where 1 Å³ is 6.24 meV/GPa. It's the crystal's change of volume at a fixed number of sites. An atom's listed neighbours are only its nearest, and may leave out bonds that are over about a tenth longer. So these volumes and the series leave out the new site that a vacancy's atom may take elsewhere, which its formation volume and enthalpy would include. A charged defect's values depend on where its electrons go, and have the Fermi level tied to the valence band's top unless they name the conduction band. Where a strain splits either edge, dipoles and slopes take its mean, while the series takes the highest valence state and the lowest conduction one. Under biaxial strain the crystal is a film on the named plane with a free face, and under uniaxial stress a bar along the named direction with free sides, both by linear elasticity. Slopes are for the printed orientation under each equivalent plane or direction. The series takes at each sign the one that lowers the energy most, as if the defect could turn. Each charge is oriented and turned by itself, so the difference of two charges' printed slopes needn't be a level's. The values hold only for the printed form and its copies under the host's symmetry. Any form on an unlike site or along an unlike bond wasn't strained, though it can lie close in energy and have slopes of the other sign.", "notes": ["At the charge 0: The search met a lower arrangement of the same atoms, as another defect or with the host rebuilt, so this one is only metastable.", "At the charge 0: The search had doubts of its own about this state, such as a rearranged host or a poor fit to a point charge.", "At the charge -1: The search had doubts of its own about this state, such as a rearranged host or a poor fit to a point charge.", "All the methods share a supercell and k-point that needn't have the host's symmetry. Where an unpaired electron has nearly equal orbitals to choose from, that can pick one or turn the dipole.", "r²SCAN has no value for the charge 0, since an atom moved 0.40 Å from HSE06's structure."], "host_crystal": {"space_group": "I4_1/amd", "a_b_c_Å": {"HSE06": [6.616, 6.616, 5.966], "DD-r²SCAN": [6.585, 6.585, 5.952], "r²SCAN": [6.623, 6.623, 5.988], "HSEsol": [6.574, 6.574, 5.936]}, "volume_per_atom_Å3": {"HSE06": 10.88, "DD-r²SCAN": 10.75, "r²SCAN": 10.94, "HSEsol": 10.69}, "bulk_modulus_GPa": {"HSE06": 223, "DD-r²SCAN": 238, "r²SCAN": 223, "HSEsol": 236}, "elastic_constants_in_HSE06_GPa": {"C11": 415, "C12": 65, "C13": 156, "C33": 491, "C44": 111, "C66": 50}, "band_gap_eV": {"HSE06": 6.49, "DD-r²SCAN": 7.79, "r²SCAN": 5.24, "HSEsol": 6.54}, "gap_under_pressure_meV_per_GPa": {"HSE06": 27.5, "DD-r²SCAN": 26.8, "r²SCAN": 27.6, "HSEsol": 25.3}, "dipole_to_add_per_unit_charge_for_the_conduction_band_in_HSE06_eV": [6.3, 6.3, 5.6, 0.0, 0.0, 0.0]}, "states": [{"charge": 0, "net_spin_μB": 2, "structure_in_HSE06": {"point_group_within_0.04_Å": "1", "in_words": "One O lies between the sites, with 1 O at 1.18 Å. A site of Si, which in the perfect crystal has 4 neighbours at a mean 1.62 Å, is empty, with 1 O at 1.36 Å and 2 O at 1.82 to 1.83 Å from its middle. A site of O, which in the perfect crystal has 3 neighbours at a mean 2.01 Å, is empty, with 2 Zr at 2.31 to 2.40 Å from its middle. The host's other largest moves are O by 0.43 Å. The largest moments, in μB, are 1.01 on O and 0.81 on O.", "nearest_atoms_Å": ["O 0.13 -0.43 -0.23", "O -0.49 -0.94 -1.11", "O -1.91 0.24 0.91", "O -0.69 1.48 -1.74", "Zr 2.81 0.21 1.06", "Zr -0.88 0.22 2.59"]}, "Bader_charges_and_volumes_in_HSE06": "O +0.05 e and 11.1 Å³; the perfect host's O -1.53 e and 13.3 Å³; the perfect host's Si +3.30 e and 2.8 Å³; the perfect host's Zr +2.81 e and 9.5 Å³", "elastic_dipole_eV": {"HSE06": [6.6, 8.4, 5.2, -5.7, -5.3, -0.6], "DD-r²SCAN": [6.2, 8.1, 4.3, -5.8, -5.5, -0.6], "HSEsol": [5.3, 7.1, 3.9, -5.6, -5.3, -0.6]}, "relaxation_volume_Å3": {"HSE06": 5.1, "DD-r²SCAN": 4.4, "HSEsol": 3.9}, "slopes_of_the_formation_energy": {"meV_per_%_of_biaxial_strain": {"(0 0 1)": {"HSE06": -117, "DD-r²SCAN": -116, "HSEsol": -99}}, "meV_per_%_of_strain_under_uniaxial_stress": {"[1 0 0]": {"HSE06": -47, "DD-r²SCAN": -45, "HSEsol": -38}, "[0 1 0]": {"HSE06": -65, "DD-r²SCAN": -65, "HSEsol": -56}}}}, {"charge": -1, "net_spin_μB": 1, "structure_in_HSE06": {"point_group_within_0.04_Å": "1", "in_words": "One O lies between the sites, with 1 O at 1.30 Å. A site of Si, which in the perfect crystal has 4 neighbours at a mean 1.62 Å, is empty, with 1 O at 1.64 Å and 2 O at 1.81 Å from its middle. A site of O, which in the perfect crystal has 3 neighbours at a mean 2.01 Å, is empty, with 2 Zr at 2.27 to 2.37 Å from its middle. The largest moments, in μB, are 0.62 on O and 0.28 on O.", "nearest_atoms_Å": ["O 0.56 0.11 0.30", "O 0.98 -0.42 1.41", "O -1.57 -0.68 1.65", "O -0.29 -1.92 -0.93", "Zr -0.27 2.79 -1.08", "Zr -0.27 -0.87 -2.58"]}, "Bader_charges_and_volumes_in_HSE06": "O -0.24 e and 12.4 Å³", "elastic_dipole_eV": {"HSE06": [6.5, 8.2, 4.5, 6.4, -4.1, 0.8], "DD-r²SCAN": [6.0, 7.5, 3.6, 6.7, -4.3, 0.8], "r²SCAN": [5.7, 6.7, 2.9, 6.4, -4.2, 0.8], "HSEsol": [5.3, 6.9, 2.7, 6.7, -4.1, 0.9]}, "relaxation_volume_Å3": {"HSE06": 4.9, "DD-r²SCAN": 4.1, "r²SCAN": 3.9, "HSEsol": 3.7}, "relaxation_volume_with_the_Fermi_level_at_the_conduction_band_Å3": {"HSE06": 0.5, "DD-r²SCAN": -0.2, "r²SCAN": -0.5, "HSEsol": -0.4}, "slopes_of_the_formation_energy": {"meV_per_%_of_biaxial_strain": {"(0 0 1)": {"HSE06": -119, "DD-r²SCAN": -113, "r²SCAN": -105, "HSEsol": -105}}, "meV_per_%_of_strain_under_uniaxial_stress": {"[1 0 0]": {"HSE06": -48, "DD-r²SCAN": -45, "r²SCAN": -45, "HSEsol": -41}, "[0 1 0]": {"HSE06": -66, "DD-r²SCAN": -62, "r²SCAN": -55, "HSEsol": -58}}}}, {"charge": -4, "net_spin_μB": 0, "structure_in_HSE06": {"point_group_within_0.1_Å": "-42m", "in_words": "A site of Si, which in the perfect crystal has 4 neighbours at a mean 1.62 Å, is empty, with 4 O at 1.76 Å from its middle. The host's other largest moves are Zr by 0.33 Å and Zr by 0.33 Å.", "nearest_atoms_Å": ["O 0.00 1.32 1.17", "O 1.32 0.00 -1.18", "O 0.00 -1.32 1.17", "O -1.32 0.00 -1.18", "Zr 0.00 0.00 -2.66", "Zr 0.00 0.00 2.65"]}, "elastic_dipole_eV": {"HSE06": [19.0, 19.0, 31.2, 0.0, 0.0, 0.0], "DD-r²SCAN": [18.4, 18.4, 31.5, 0.0, 0.0, 0.0], "r²SCAN": [17.6, 17.6, 29.8, 0.0, 0.0, 0.0], "HSEsol": [17.9, 17.9, 29.0, 0.0, 0.0, 0.0]}, "relaxation_volume_Å3": {"HSE06": 15.4, "DD-r²SCAN": 14.2, "r²SCAN": 14.5, "HSEsol": 13.8}, "relaxation_volume_with_the_Fermi_level_at_the_conduction_band_Å3": {"HSE06": -2.2, "DD-r²SCAN": -3.0, "r²SCAN": -3.2, "HSEsol": -2.4}, "slopes_of_the_formation_energy": {"meV_per_%_of_biaxial_strain": {"(0 0 1)": {"HSE06": -182, "DD-r²SCAN": -169, "r²SCAN": -160, "HSEsol": -175}}, "meV_per_%_of_strain_under_uniaxial_stress": {"[1 0 0], [0 1 0]": {"HSE06": -87, "DD-r²SCAN": -80, "r²SCAN": -76, "HSEsol": -83}}}}], "levels": [{"transition": "(0/-1)", "above_the_valence_band_eV": {"HSE06": 2.28, "DD-r²SCAN": 2.92, "HSEsol": 2.29}, "growth_of_its_distance_from_the_valence_band_meV_per_GPa": {"HSE06": -1, "DD-r²SCAN": -2, "HSEsol": -1}, "growth_of_its_distance_from_the_conduction_band_meV_per_GPa": {"HSE06": 29, "DD-r²SCAN": 29, "HSEsol": 27}}, {"transition": "(-1/-4)", "above_the_valence_band_eV": {"HSE06": 2.97, "DD-r²SCAN": 3.64, "r²SCAN": 2.05, "HSEsol": 3.06}, "growth_of_its_distance_from_the_valence_band_meV_per_GPa": {"HSE06": 22, "DD-r²SCAN": 21, "r²SCAN": 22, "HSEsol": 21}, "growth_of_its_distance_from_the_conduction_band_meV_per_GPa": {"HSE06": 6, "DD-r²SCAN": 6, "r²SCAN": 6, "HSEsol": 4}}], "agreement_of_the_methods": "Each of the defect's volumes and slopes has 3 to 4 methods. Of the 15 that aren't close to zero, they agree on every sign, and their range is a median 14% of the largest size. They agree on the order of the charges' volumes.", "series_in_HSE06": {"hydrostatic_pressure": {"volume_change_%": [-1.5, 0.0, 1.5], "pressure_GPa": [3.49, 0.0, -3.21], "band_gap_eV": [6.585, 6.493, 6.4], "charge_0": {"change_in_formation_energy_meV": [91, 0, -119], "mean_distance_from_an_empty_site_of_Si_to_its_neighbours_less_any_that_has_left_its_site_Å": [1.641, 1.667, 1.691]}, "charge_-1": {"change_in_formation_energy_meV": [85, 0, -116], "mean_distance_from_an_empty_site_of_Si_to_its_neighbours_less_any_that_has_left_its_site_Å": [1.724, 1.752, 1.781]}, "charge_-4": {"change_in_formation_energy_meV": [305, 0, -335], "mean_distance_from_an_empty_site_of_Si_to_its_neighbours_Å": [1.739, 1.764, 1.791]}, "(0/-1)_above_the_valence_band_eV": [2.274, 2.28, 2.284], "(-1/-4)_above_the_valence_band_eV": [3.043, 2.97, 2.897]}, "biaxial_strain_on_(0 0 1)": {"strain_%": [-2.0, -1.0, 0.0, 1.0, 2.0], "stress_GPa": [-8.5, -4.03, 0.0, 3.61, 6.8], "volume_change_per_unit_strain": 1.37, "band_gap_eV": [6.677, 6.583, 6.493, 6.401, 6.307], "rise_of_the_valence_top_beyond_its_mean_slope_meV": [0, 2, 0, 2, 7], "charge_0": {"change_in_formation_energy_meV": [164, 100, 0, -132, -292], "mean_distance_from_an_empty_site_of_Si_to_its_neighbours_less_any_that_has_left_its_site_Å": [1.643, 1.657, 1.667, 1.674, 1.678]}, "charge_-1": {"change_in_formation_energy_meV": [174, 102, 0, -135, -296], "mean_distance_from_an_empty_site_of_Si_to_its_neighbours_less_any_that_has_left_its_site_Å": [1.721, 1.738, 1.752, 1.766, 1.777]}, "charge_-4": {"change_in_formation_energy_meV": [319, 165, 0, -212, -462], "mean_distance_from_an_empty_site_of_Si_to_its_neighbours_Å": [1.729, 1.747, 1.764, 1.781, 1.794]}, "(0/-1)_above_the_valence_band_eV": [2.29, 2.282, 2.28, 2.277, 2.276], "(-1/-4)_above_the_valence_band_eV": [3.018, 2.991, 2.97, 2.944, 2.915]}, "uniaxial_stress_along_[1 0 0]_unless_another_is_named": {"strain_%": [-1.0, 0.0, 1.0], "stress_GPa": [-3.79, 0.0, 3.49], "volume_change_per_unit_strain": 0.65, "band_gap_eV": [6.536, 6.493, 6.449], "charge_0": {"direction": ["[1 0 0]", null, "[0 1 0]"], "change_in_formation_energy_meV": [35, 0, -74], "mean_distance_from_an_empty_site_of_Si_to_its_neighbours_less_any_that_has_left_its_site_Å": [1.669, 1.667, 1.677]}, "charge_-1": {"direction": ["[1 0 0]", null, "[0 1 0]"], "change_in_formation_energy_meV": [40, 0, -76], "mean_distance_from_an_empty_site_of_Si_to_its_neighbours_less_any_that_has_left_its_site_Å": [1.745, 1.752, 1.758]}, "charge_-4": {"change_in_formation_energy_meV": [81, 0, -102], "mean_distance_from_an_empty_site_of_Si_to_its_neighbours_Å": [1.756, 1.764, 1.772]}, "(0/-1)_above_the_valence_band_eV": [2.286, 2.28, 2.279], "(-1/-4)_above_the_valence_band_eV": [2.983, 2.97, 2.961]}}, "run_times": ["HSE06 relaxation and search for lower states of the perfect supercell, in the DFT code (180 atoms): 40 s on one H100.", "HSE06 relaxation and search for lower states, in the DFT code, 3 runs (179 atoms): 37 to 54 s each on one H100.", "HSE06 relaxations and searches for lower states under strain of the perfect supercell, in the DFT code, 4 runs (180 atoms): 57 to 122 s each on one H200.", "HSE06 relaxations and searches for lower states under strain, in the DFT code, 3 runs (179 atoms): 211 to 273 s each on one H100.", "DD-r²SCAN relaxation and search for lower states of the perfect supercell, in the DFT code (180 atoms): 60 s on one H100.", "DD-r²SCAN relaxation and search for lower states, in the DFT code, 3 runs (179 atoms): 57 to 64 s each on one H100.", "r²SCAN relaxation and search for lower states of the perfect supercell, in the DFT code (180 atoms): 416 s on 8 vCPUs (AMD EPYC).", "r²SCAN relaxation and search for lower states, in the DFT code, 3 runs (179 atoms): 228 to 1,063 s each on 8 vCPUs (AMD EPYC, Intel Xeon).", "HSEsol relaxation and search for lower states of the perfect supercell, in the DFT code (180 atoms): 60 s on one H100.", "HSEsol relaxation and search for lower states, in the DFT code, 3 runs (179 atoms): 55 to 66 s each on one H100."]}